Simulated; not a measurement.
{"material": "Fm-3m LaSe(100) on R-3 ZnTiO₃(0001)", "family": "metals on semiconductors and insulators", "design": {"substrate": "ZnTiO3", "film": "LaSe", "fit": 1}, "method": "One abrupt interface between two stoichiometric slabs in vacuum, at 0 K, with the film strained to the substrate. Indices are on the axes of each space group's standard setting. Each crystal was relaxed beforehand in r²SCAN+rVV10 in VASP. The learned potential PET-MAD ranked its faces and endings, and with D3 chose the arrangement, and but for magnetic metals and some other magnets set the film's thinning and inner displacements and each slab's far face, which DFT holds as they are. r²SCAN+rVV10 in our DFT code (PAW, 480 eV, dipole correction) relaxed up to 6 Å on each side of the interface, and the same atoms of each slab alone, for up to three pairs of endings. The values are those of the pair with the highest work of separation less the cost of its two cuts, which is the potential's less what the bare slabs gain in DFT. Band edges are those of the unstrained bulk crystals in HSE06, plus any spin–orbit shift from r²SCAN in VASP, lined up by the atoms' potentials in each slab's middle, and followed to the interface along any field there.", "check_against_measurements": {"summary": "The barriers were compared with published measurements on 249 pairs, whatever face was measured and with a pair's two barriers related by its measured gap, and were 0.45 eV off for electrons and 0.53 for holes (root mean square), with the largest misses on wide gaps. Their differences between two substrates under one metal beat predicting none, though for electrons only narrowly without the gaps of over 5 eV, but those between two metals on one substrate didn't: they were 0.44 eV off against 0.38, though 70% of those measured at 0.2 eV or more had the right sign. The works were compared with those of 62 pairs, mostly from liquid drops on ceramics or glass and then raised by 28% (the median by which the solid metals' calculated surface energies exceed their liquids' measured surface tensions), and were 0.76 J/m² too high on average, most of all on nitrides, SiC and diamond, and their differences were worse than predicting none (1.04 against 0.54 J/m²). The dipole is unchecked. Where two metals' barriers were calculated to differ by 0.65 eV or more, the measured difference was typically a third of that, so a ranking of metals is the calculation's, and may not hold in real contacts. The 25 electron barriers that were calculated at 0.6 eV or less, with 1.5 eV or more for holes, were 0.5 eV too low on average. About a fifth of the library was added after this comparison: most of its magnets, ordered alloys and semimetals, every crystal of over 24 atoms, and those with Pr, Nd or a noble gas. Eleven electron barriers with those metals, seven of them Cr's, were then 0.77 eV off, or 0.43 without Cr on BN, which was 2.2 eV too low. Three more were stopped unfinished.", "properties": {"electron barrier": {"bar": "missed, with an error in a change of substrate of 0.63 eV, against a bar of 0.40 and 1.31 for predicting no change", "least_change_taken_as_resolved": "0.65 eV"}, "hole barrier": {"bar": "missed, with an error in a change of substrate of 0.80 eV, against a bar of 0.40 and 1.71 for predicting no change", "least_change_taken_as_resolved": "0.8 eV"}}, "failed": {"a barrier's change between two metals on one substrate": "an error of 0.44 eV, against a bar of 0.40 and 0.38 for predicting no change", "work of separation": "an error in a change of 1.04 J/m², against a bar of 0.45 and 0.54 for predicting no change"}}, "known_limit": "Against measurements of liquid metals on crystals with a gap, this method's works of separation did worse than predicting no change. They are those of ideal, clean faces, and can be many times the measured ones, above all on diamond, SiC and nitrides. Our DFT code often warns that a k-mesh, which is shifted off Γ, lacks the crystal's symmetry. For 107 bulk crystals with that warning, the HSE06 gaps were within 0.1 eV of VASP's. Its effect on the slabs is untested.", "warnings": ["Nothing tests how far the two crystals would react in time, or whether this interface could be grown. Other faces, endings or oxygen contents can give very different values."], "caution": "Some of these results are doubtful; see the notes after them.", "substrate": {"formula": "ZnTiO3", "space_group": "R-3", "lattice_lengths_A": [5.069, 5.069, 13.822], "face": "(0001)", "cells_in_the_ending": 1, "outer_planes_before_relaxing": "Zn, O₃ at 0.8 Å, Ti at 1.6 Å, Ti at 2.2 Å", "on_the_relaxed_bare_face": "each element's outermost atom lies at a depth of 0.0 Å for Zn, 0.2 Å for O and 1.1 Å for Ti", "hse06_gap_eV": 4.76, "r2scan_rvv10_gap_without_spin_orbit_coupling_eV": 3.45, "spin_orbit_coupling_included": true, "bare_ionisation_energy_eV": 7.42, "bare_electron_affinity_eV": 2.66}, "film": {"formula": "LaSe", "space_group": "Fm-3m", "lattice_lengths_A": [6.083, 6.083, 6.083], "face": "(100)", "cells_in_the_ending": 1, "outer_planes_before_relaxing": "LaSe, LaSe at 3.0 Å", "on_the_relaxed_bare_face": "each element's outermost atom lies at a depth of 0.0 Å for Se and 0.3 Å for La", "note": "The lattice lengths are the unstrained crystal's, and the bare levels the strained film's.", "bare_work_function_eV": 2.3}, "fit": "6 cells of LaSe(100) on 5 of ZnTiO₃(0001), with [01-1] along [10-10], in 111.3 Å² and 248 atoms; the film is strained by +2.1% and −1.8% in the plane and +0.1% along its normal", "values": {"electron_barrier_eV": 0.52, "hole_barrier_eV": 4.24, "work_of_separation_J_per_m2": 1.41, "shortest_distance_across_A": 2.3, "interface_dipole_eV": -0.88}, "standard_errors": {"electron_barrier_eV": 0.2, "hole_barrier_eV": 0.2, "interface_dipole_eV": 0.2}, "definitions": {"electron_barrier_eV": "The substrate's conduction edge less the Fermi level.", "hole_barrier_eV": "The Fermi level less the substrate's valence edge.", "work_of_separation_J_per_m2": "The energy to part the interface into two relaxed slabs, with the film still strained.", "shortest_distance_across_A": "The shortest distance between an atom of the substrate and one of the film.", "interface_dipole_eV": "How far joining raises the film's levels against the substrate's, from where a common vacuum level puts them.", "standard_errors": "Rough allowances for tied endings, a field in a slab, charge in r²SCAN's bands or a semimetal's gap on the k-mesh. They aren't statistical, and leave out the method's own error."}, "search": ["the learned potential PET-MAD, with D3's dispersion, relaxed 32 placings, and has a work of separation of 1.53 J/m² for this one", "ZnTiO₃ ends, before relaxing and in one cell of its face, in Zn, O₃ at 0.8 Å, Ti at 1.6 Å, Ti at 2.2 Å", "LaSe ends, before relaxing and in one cell of its face, in LaSe, LaSe at 3.0 Å"], "other_endings": [], "bonding": "shortest distance across 2.30 Å (La–O, the film's atom first); contacts within 1.17 times their covalent radii and 0.7 Å of both atoms' shortest: La–O 11.7 per nm² at 2.30–2.77 Å, Se–Zn 2.7 per nm² at 2.48–2.59 Å", "structure": {"cell_A": [[0.0, 8.78, 0.0], [-12.674, -4.39, 0.0], [0.0, 0.0, 43.2]], "symbols": "Zn O O O Ti Ti O O O Zn Zn O O O Ti Ti O O O Zn Zn O O O Ti Ti O O O Zn Zn O O O Ti Ti O O O Zn Zn O O O Ti Ti O O O Zn Zn O O O Ti Ti O O O Zn Zn O O O Ti Ti O O O Zn Zn O O O Ti Ti O O O Zn Zn O O O Ti Ti O O O Zn Zn O O O Ti Ti O O O Zn Zn O O O Ti Ti O O O Zn Zn O O O Ti Ti O O O Zn Zn O O O Ti Ti O O O Zn Zn O O O Ti Ti O O O Zn Zn O O O Ti Ti O O O Zn Zn O O O Ti Ti O O O Zn Zn O O O Ti Ti O O O Zn Zn O O O Ti Ti O O O Zn Zn O O O Ti Ti O O O Zn Zn O O O Ti Ti O O O Zn La Se La Se La Se La Se La Se La Se La Se La Se La Se La Se La Se La Se La Se La Se La Se La Se La Se La Se La Se La Se La Se La Se La Se La Se", "substrate_atoms": 200, "positions_from_the_learned_potential_A": [[-10.14, -0.0, 7.48], [-6.93, 0.05, 7.71], [-6.72, 2.76, 7.72], [-9.17, 1.58, 7.72], [-10.14, 2.92, 8.54], [-7.61, 1.46, 9.03], [-10.85, 4.33, 9.9], [-11.0, 1.6, 9.89], [-8.56, 2.84, 9.9], [-10.14, -0.0, 10.76], [-10.14, 2.93, 11.47], [-6.9, 3.0, 12.32], [-9.29, 1.3, 12.32], [-6.62, 0.09, 12.32], [-7.6, 1.46, 13.13], [-10.14, 0.0, 13.69], [-8.3, 2.85, 14.51], [-8.46, 0.16, 14.51], [-6.05, 1.38, 14.51], [-10.14, 2.93, 15.34], [-7.6, 1.46, 16.09], [-9.44, 1.54, 16.92], [-9.29, 4.23, 16.92], [-11.69, 3.01, 16.92], [-10.14, 0.0, 17.74], [-10.14, 2.93, 18.3], [-10.84, 1.39, 19.12], [-8.46, 3.09, 19.12], [-11.12, 4.3, 19.12], [-7.6, 1.49, 19.87], [-10.13, -0.02, 20.64], [-6.69, -0.01, 21.76], [-6.82, 2.73, 21.53], [-9.23, 1.44, 21.69], [-10.15, 2.92, 22.57], [-7.69, 1.32, 22.85], [-10.97, 4.33, 23.66], [-11.17, 1.7, 23.91], [-8.61, 2.79, 23.97], [-10.34, 0.02, 24.13], [-5.07, -0.0, 7.48], [-1.86, 0.05, 7.71], [-1.65, 2.76, 7.72], [-4.1, 1.58, 7.72], [-5.07, 2.92, 8.54], [-2.54, 1.46, 9.03], [-5.79, 4.33, 9.9], [-5.93, 1.6, 9.89], [-3.49, 2.84, 9.9], [-5.07, -0.0, 10.76], [-5.07, 2.93, 11.47], [-1.83, 3.0, 12.32], [-4.22, 1.3, 12.32], [-1.55, 0.09, 12.32], [-2.53, 1.46, 13.13], [-5.07, 0.0, 13.69], [-3.23, 2.85, 14.51], [-3.39, 0.16, 14.51], [-0.98, 1.38, 14.51], [-5.07, 2.93, 15.34], [-2.53, 1.46, 16.09], [-4.37, 1.54, 16.92], [-4.22, 4.23, 16.92], [-6.62, 3.01, 16.92], [-5.07, 0.0, 17.74], [-5.07, 2.93, 18.3], [-5.77, 1.39, 19.12], [-3.39, 3.09, 19.12], [-6.05, 4.3, 19.12], [-2.53, 1.48, 19.83], [-5.07, -0.03, 20.54], [-1.68, -0.04, 21.72], [-1.72, 2.73, 21.53], [-4.13, 1.46, 21.57], [-5.18, 2.91, 22.37], [-2.6, 1.4, 22.77], [-5.69, 4.26, 23.69], [-5.96, 1.68, 23.84], [-3.47, 2.78, 23.78], [-5.25, -0.04, 23.28], [-7.61, 4.39, 7.48], [-4.39, 4.44, 7.71], [-4.19, 7.15, 7.72], [-6.64, 5.97, 7.72], [-7.61, -1.47, 8.54], [-5.07, 5.85, 9.03], [-8.32, -0.06, 9.9], [-8.47, -2.79, 9.89], [-6.03, -1.55, 9.9], [-7.6, 4.39, 10.76], [-7.6, -1.46, 11.47], [-4.37, -1.39, 12.32], [-6.75, 5.69, 12.32], [-4.09, 4.48, 12.32], [-5.07, 5.85, 13.13], [-7.6, 4.39, 13.69], [-5.77, -1.54, 14.51], [-5.92, 4.55, 14.51], [-3.52, 5.77, 14.51], [-7.6, -1.46, 15.34], [-5.07, 5.85, 16.09], [-6.9, 5.93, 16.92], [-6.75, -0.16, 16.92], [-9.16, -1.38, 16.92], [-7.6, 4.39, 17.74], [-7.6, -1.46, 18.3], [-8.3, 5.78, 19.12], [-5.92, -1.3, 19.12], [-8.59, -0.09, 19.12], [-5.07, 5.83, 19.83], [-7.64, 4.4, 20.66], [-4.38, 4.42, 21.5], [-4.25, 7.19, 21.6], [-6.72, 5.91, 21.61], [-7.72, -1.42, 22.65], [-5.2, 5.78, 22.69], [-8.41, -0.1, 24.11], [-8.56, -2.85, 23.9], [-6.01, -1.71, 23.98], [-7.52, 4.35, 24.17], [-0.0, -0.0, 7.48], [-9.46, 4.44, 7.71], [-9.26, -1.63, 7.72], [-11.71, -2.81, 7.72], [-0.0, 2.92, 8.54], [-10.14, -2.93, 9.03], [-0.72, 4.33, 9.9], [-0.86, 1.6, 9.89], [-11.1, -1.55, 9.9], [-0.0, 8.78, 10.76], [-0.0, 2.93, 11.47], [-9.44, -1.39, 12.32], [-11.82, -3.09, 12.32], [-9.16, 4.48, 12.32], [-10.14, -2.93, 13.13], [-0.0, 0.0, 13.69], [-10.84, -1.54, 14.51], [-10.99, 4.55, 14.51], [-8.59, 5.77, 14.51], [-0.0, 2.93, 15.34], [-10.14, -2.93, 16.09], [-11.97, -2.85, 16.92], [-11.82, -0.16, 16.92], [-1.55, 3.01, 16.92], [-0.0, 0.0, 17.74], [-12.67, -1.46, 18.3], [-0.7, 1.39, 19.12], [-10.99, -1.3, 19.12], [-0.98, 4.3, 19.12], [-10.13, -2.92, 19.86], [-12.66, 4.36, 20.54], [-9.4, 4.4, 21.62], [-9.31, -1.58, 21.65], [-11.74, -2.9, 21.54], [-0.04, 2.9, 22.42], [-10.17, -2.99, 22.78], [-0.61, 4.26, 23.82], [-0.92, 1.6, 23.78], [-11.16, -1.69, 23.87], [-0.14, 8.69, 23.22], [-2.54, 4.39, 7.48], [-11.99, 0.05, 7.71], [-11.79, 2.76, 7.72], [-1.57, 5.97, 7.72], [-2.54, 7.31, 8.54], [-0.0, 5.85, 9.03], [-3.25, -0.06, 9.9], [-3.4, 5.99, 9.89], [-0.96, 7.23, 9.9], [-2.54, 4.39, 10.76], [-2.54, 7.32, 11.47], [-11.97, 3.0, 12.32], [-1.68, 5.69, 12.32], [-11.69, 0.09, 12.32], [-0.0, 5.85, 13.13], [-2.53, 4.39, 13.69], [-0.7, 7.24, 14.51], [-0.85, 4.55, 14.51], [-11.12, 1.38, 14.51], [-2.53, 7.32, 15.34], [-12.67, 1.46, 16.09], [-1.83, 5.93, 16.92], [-1.68, -0.16, 16.92], [-4.09, -1.38, 16.92], [-2.53, 4.39, 17.74], [-2.53, 7.32, 18.3], [-3.23, 5.78, 19.12], [-0.85, 7.48, 19.12], [-3.52, -0.09, 19.12], [-12.67, 1.45, 19.83], [-2.56, 4.36, 20.64], [-11.93, 0.03, 21.55], [-11.87, 2.79, 21.6], [-1.64, 5.86, 21.62], [-2.61, 7.24, 22.55], [-0.03, 5.77, 22.72], [-3.38, -0.08, 23.78], [-3.52, 5.98, 23.81], [-1.02, 7.08, 23.91], [-2.49, 4.4, 24.11], [-6.44, 4.63, 35.43], [-4.32, 2.43, 35.72], [-4.32, 2.43, 32.56], [-6.44, 4.63, 32.53], [-6.44, 4.63, 29.58], [-4.33, 2.44, 29.37], [-4.58, 2.38, 25.79], [-6.54, 4.6, 26.56], [-6.44, 0.24, 35.43], [-4.32, 6.82, 35.72], [-4.32, 6.82, 32.56], [-6.44, 0.24, 32.53], [-6.42, 0.23, 29.61], [-4.32, 6.81, 29.35], [-4.26, 6.98, 25.83], [-6.37, 0.22, 26.68], [-10.66, 4.63, 35.43], [-8.55, 2.43, 35.72], [-8.55, 2.43, 32.56], [-10.66, 4.63, 32.53], [-10.66, 4.64, 29.57], [-8.55, 2.42, 29.43], [-8.63, 2.26, 26.3], [-10.6, 4.64, 26.6], [-10.66, 0.24, 35.43], [-8.55, -1.96, 35.72], [-8.55, -1.96, 32.56], [-10.66, 0.24, 32.53], [-10.66, 0.22, 29.63], [-8.54, -1.95, 29.39], [-8.43, -1.82, 26.02], [-10.73, 0.12, 26.66], [-2.21, 0.24, 35.43], [-0.1, 6.82, 35.72], [-0.1, 6.82, 32.56], [-2.21, 0.24, 32.53], [-2.21, 0.24, 29.54], [-0.1, 6.81, 29.36], [-12.64, 2.45, 26.0], [-2.15, 0.28, 26.59], [-2.21, 4.63, 35.43], [-0.1, 2.43, 35.72], [-0.1, 2.43, 32.56], [-2.21, 4.63, 32.53], [-2.22, 4.62, 29.57], [-0.11, 2.43, 29.39], [-0.05, 2.4, 25.81], [-2.27, 4.61, 26.57]], "relaxed_positions_A": [[-10.14, -0.0, 7.48], [-6.93, 0.05, 7.71], [-6.72, 2.76, 7.72], [-9.17, 1.58, 7.72], [-10.14, 2.92, 8.54], [-7.61, 1.46, 9.03], [-10.85, 4.33, 9.9], [-11.0, 1.6, 9.89], [-8.56, 2.84, 9.9], [-10.14, -0.0, 10.76], [-10.14, 2.93, 11.47], [-6.9, 3.0, 12.32], [-9.29, 1.3, 12.32], [-6.62, 0.09, 12.32], [-7.6, 1.46, 13.13], [-10.14, 0.0, 13.69], [-8.3, 2.85, 14.51], [-8.46, 0.16, 14.51], [-6.05, 1.38, 14.51], [-10.14, 2.93, 15.34], [-7.6, 1.46, 16.09], [-9.44, 1.54, 16.92], [-9.29, 4.23, 16.92], [-11.69, 3.01, 16.92], [-10.14, 0.0, 17.74], [-10.14, 2.93, 18.3], [-10.84, 1.39, 19.12], [-8.46, 3.09, 19.12], [-11.12, 4.3, 19.12], [-7.6, 1.49, 19.92], [-10.14, -0.04, 20.67], [-6.66, -0.03, 21.75], [-6.8, 2.69, 21.52], [-9.19, 1.44, 21.65], [-10.17, 2.87, 22.57], [-7.71, 1.25, 22.88], [-10.99, 4.29, 23.66], [-11.2, 1.67, 23.88], [-8.64, 2.74, 23.98], [-10.38, -0.01, 24.19], [-5.07, -0.0, 7.48], [-1.86, 0.05, 7.71], [-1.65, 2.76, 7.72], [-4.1, 1.58, 7.72], [-5.07, 2.92, 8.54], [-2.54, 1.46, 9.03], [-5.79, 4.33, 9.9], [-5.93, 1.6, 9.89], [-3.49, 2.84, 9.9], [-5.07, -0.0, 10.76], [-5.07, 2.93, 11.47], [-1.83, 3.0, 12.32], [-4.22, 1.3, 12.32], [-1.55, 0.09, 12.32], [-2.53, 1.46, 13.13], [-5.07, 0.0, 13.69], [-3.23, 2.85, 14.51], [-3.39, 0.16, 14.51], [-0.98, 1.38, 14.51], [-5.07, 2.93, 15.34], [-2.53, 1.46, 16.09], [-4.37, 1.54, 16.92], [-4.22, 4.23, 16.92], [-6.62, 3.01, 16.92], [-5.07, 0.0, 17.74], [-5.07, 2.93, 18.3], [-5.77, 1.39, 19.12], [-3.39, 3.09, 19.12], [-6.05, 4.3, 19.12], [-2.53, 1.49, 19.89], [-5.06, -0.06, 20.57], [-1.58, -0.06, 21.75], [-1.72, 2.7, 21.52], [-4.1, 1.44, 21.54], [-5.17, 2.87, 22.38], [-2.64, 1.26, 22.8], [-5.74, 4.22, 23.67], [-5.99, 1.66, 23.84], [-3.53, 2.76, 23.78], [-5.32, -0.08, 23.39], [-7.61, 4.39, 7.48], [-4.39, 4.44, 7.71], [-4.19, 7.15, 7.72], [-6.64, 5.97, 7.72], [-7.61, -1.47, 8.54], [-5.07, 5.85, 9.03], [-8.32, -0.06, 9.9], [-8.47, -2.79, 9.89], [-6.03, -1.55, 9.9], [-7.6, 4.39, 10.76], [-7.6, -1.46, 11.47], [-4.37, -1.39, 12.32], [-6.75, 5.69, 12.32], [-4.09, 4.48, 12.32], [-5.07, 5.85, 13.13], [-7.6, 4.39, 13.69], [-5.77, -1.54, 14.51], [-5.92, 4.55, 14.51], [-3.52, 5.77, 14.51], [-7.6, -1.46, 15.34], [-5.07, 5.85, 16.09], [-6.9, 5.93, 16.92], [-6.75, -0.16, 16.92], [-9.16, -1.38, 16.92], [-7.6, 4.39, 17.74], [-7.6, -1.46, 18.3], [-8.3, 5.78, 19.12], [-5.92, -1.3, 19.12], [-8.59, -0.09, 19.12], [-5.07, 5.84, 19.88], [-7.63, 4.38, 20.7], [-4.38, 4.38, 21.5], [-4.24, 7.14, 21.58], [-6.7, 5.9, 21.59], [-7.74, -1.4, 22.65], [-5.21, 5.74, 22.7], [-8.45, -0.15, 24.13], [-8.59, -2.88, 23.9], [-6.05, -1.78, 23.96], [-7.55, 4.31, 24.21], [-0.0, -0.0, 7.48], [-9.46, 4.44, 7.71], [-9.26, -1.63, 7.72], [-11.71, -2.81, 7.72], [-0.0, 2.92, 8.54], [-10.14, -2.93, 9.03], [-0.72, 4.33, 9.9], [-0.86, 1.6, 9.89], [-11.1, -1.55, 9.9], [-0.0, 8.78, 10.76], [-0.0, 2.93, 11.47], [-9.44, -1.39, 12.32], [-11.82, -3.09, 12.32], [-9.16, 4.48, 12.32], [-10.14, -2.93, 13.13], [0.0, 0.0, 13.69], [-10.84, -1.54, 14.51], [-10.99, 4.55, 14.51], [-8.59, 5.77, 14.51], [0.0, 2.93, 15.34], [-10.14, -2.93, 16.09], [-11.97, -2.85, 16.92], [-11.82, -0.16, 16.92], [-1.55, 3.01, 16.92], [0.0, 0.0, 17.74], [-12.67, -1.46, 18.3], [-0.7, 1.39, 19.12], [-10.99, -1.3, 19.12], [-0.98, 4.3, 19.12], [-10.13, -2.92, 19.92], [-12.62, 4.34, 20.58], [-9.41, 4.37, 21.63], [-9.31, -1.63, 21.64], [-11.71, -2.87, 21.53], [-0.1, 2.88, 22.4], [-10.2, -3.02, 22.83], [-0.63, 4.21, 23.82], [-0.96, 1.59, 23.8], [-11.19, -1.72, 23.87], [-0.18, 8.67, 23.37], [-2.54, 4.39, 7.48], [-11.99, 0.05, 7.71], [-11.79, 2.76, 7.72], [-1.57, 5.97, 7.72], [-2.54, 7.31, 8.54], [-0.0, 5.85, 9.03], [-3.25, -0.06, 9.9], [-3.4, 5.99, 9.89], [-0.96, 7.23, 9.9], [-2.54, 4.39, 10.76], [-2.54, 7.32, 11.47], [-11.97, 3.0, 12.32], [-1.68, 5.69, 12.32], [-11.69, 0.09, 12.32], [0.0, 5.85, 13.13], [-2.53, 4.39, 13.69], [-0.7, 7.24, 14.51], [-0.85, 4.55, 14.51], [-11.12, 1.38, 14.51], [-2.53, 7.32, 15.34], [-12.67, 1.46, 16.09], [-1.83, 5.93, 16.92], [-1.68, -0.16, 16.92], [-4.09, -1.38, 16.92], [-2.53, 4.39, 17.74], [-2.53, 7.32, 18.3], [-3.23, 5.78, 19.12], [-0.85, 7.48, 19.12], [-3.52, -0.09, 19.12], [-12.67, 1.46, 19.89], [-2.55, 4.37, 20.68], [-11.93, -0.01, 21.57], [-11.83, 2.71, 21.58], [-1.62, 5.86, 21.61], [-2.67, 7.32, 22.61], [-0.1, 5.73, 22.72], [-3.48, -0.14, 23.94], [-3.56, 5.91, 23.81], [-1.04, 7.04, 23.94], [-2.52, 4.35, 24.15], [-6.45, 4.58, 35.45], [-4.34, 2.39, 35.74], [-4.34, 2.39, 32.59], [-6.45, 4.58, 32.55], [-6.46, 4.58, 29.62], [-4.35, 2.39, 29.38], [-4.54, 2.32, 25.79], [-6.51, 4.58, 26.57], [-6.45, 0.19, 35.45], [-4.34, 6.78, 35.74], [-4.34, 6.78, 32.59], [-6.45, 0.19, 32.55], [-6.43, 0.18, 29.64], [-4.33, 6.76, 29.36], [-4.26, 6.92, 25.83], [-6.39, 0.17, 26.69], [-10.68, 4.58, 35.45], [-8.56, 2.39, 35.74], [-8.56, 2.39, 32.59], [-10.68, 4.58, 32.55], [-10.68, 4.59, 29.6], [-8.57, 2.37, 29.44], [-8.64, 2.26, 26.31], [-10.63, 4.62, 26.62], [-10.68, 0.19, 35.45], [-8.56, -2.0, 35.74], [-8.56, -2.0, 32.59], [-10.68, 0.19, 32.55], [-10.67, 0.17, 29.67], [-8.56, -2.01, 29.39], [-8.47, -1.88, 26.06], [-10.73, 0.11, 26.7], [-2.23, 0.19, 35.45], [-0.11, 6.78, 35.74], [-0.11, 6.78, 32.59], [-2.23, 0.19, 32.55], [-2.23, 0.2, 29.6], [-0.11, 6.76, 29.36], [-12.66, 2.39, 26.05], [-2.15, 0.24, 26.64], [-2.23, 4.58, 35.45], [-0.11, 2.39, 35.74], [-0.11, 2.39, 32.59], [-2.23, 4.58, 32.55], [-2.24, 4.57, 29.63], [-0.12, 2.39, 29.39], [-0.07, 2.39, 25.83], [-2.28, 4.57, 26.61]], "largest_force_eV_per_A": 0.058}, "notes_on_the_results": {"warnings": ["The Fermi level has reached r²SCAN's own conduction band, whose carriers hold it back, so the barriers are less sure. The edges are read just behind the relaxed atoms.", "The joined cell has rearranged, moving an atom of Zn in ZnTiO₃ by 1.2 Å, and another search could end elsewhere."]}, "run_times": ["structure search with the learned potential PET-MAD and D3 (248 atoms): 484 s on 16 vCPUs (AMD EPYC).", "r²SCAN+rVV10 potentials and edges of a bulk crystal in our DFT code (10 atoms): 10 s on 16 vCPUs (AMD EPYC).", "HSE06 band edges of a bulk crystal in our DFT code (10 atoms): 10 s on 16 vCPUs (AMD EPYC).", "r²SCAN+rVV10 relaxation of a slab in our DFT code, 3 runs (48 to 248 atoms): 61 to 1,839 s each on 16 vCPUs (AMD EPYC, Intel Xeon).", "r²SCAN+rVV10 single point of a slab in our DFT code, 2 runs (200 to 248 atoms): 263 to 791 s each on 60 vCPUs (Intel Xeon).", "r²SCAN+rVV10 single point of a slab in our DFT code (48 atoms): 103 s on 16 vCPUs (AMD EPYC)."]}